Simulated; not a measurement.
{"formula": "Hf2Ga5", "space_group": "P4/mbm", "property": "orbital make-up of the electronic states", "method": {"name": "r²SCAN, with Löwdin's projections of the states", "program": "our DFT code", "known_error": "In our tests on 61 crystals, our DFT code and VASP agreed within 0.05 eV on a centre and 1 point on a share nine times in ten, but another choice of orbitals often changes a share by 10 to 60% of itself, and typically moves a centre by 0.1 eV, or by 0.3 for an early metal's d and 0.7 for a metal's p."}, "notes": ["Our DFT code projects the states on free atoms' orbitals, made orthogonal by Löwdin's method, and our own script averages over energy, so counts and shares are approximate.", "The values leave out spin–orbit coupling."], "structure": {"cell": {"a": 9.328, "c": 2.946}, "sites": [["Hf", "4g", 0.1823, 0.6823, 0], ["Ga", "2c", 0, 0.5, 0.5], ["Ga", "8j", 0.0574, 0.2046, 0.5]], "relaxed_in": "r²SCAN", "starting_structure": "a guess, made by putting other elements into another crystal's structure, and relaxing or resizing it with learned potentials"}, "values": {"filled_shells": null, "shares_at_the_fermi_level_percent": null}, "ground_state": {"method": "r²SCAN", "program": "our DFT code", "energy_above_hull_meV_per_atom": 113, "magnetic_order": "none"}, "notes_on_the_results": {"notes": ["A run for this analysis departs from the ground state's: a moment differs by 0.16 μB. So one of the two isn't converged, or they are in different states. For that reason its figures, which follow, don't count as the crystal's values. Filled states per atom, of the shells that this analysis covers, with their centre, and in brackets their mean energies around the 10% and the 90% mark: Hf 5d, 3.2 electrons at −2.42 eV (−6.42 to −0.33); Ga 4s, 1.1 electrons at −6.46 eV (−9.42 to −2.78); Ga 4p, 2.0 electrons at −3.25 eV (−7.95 to −0.73). Energies are from the Fermi level, and states are counted down to −17 eV. A shell may have gaps between its marks, and a little weight in a distant band can pull either one far out.", "A run for this analysis departs from the ground state's: a moment differs by 0.16 μB. So one of the two isn't converged, or they are in different states. For that reason its figures, which follow, don't count as the crystal's values. States at the Fermi level, per eV and per atom of each element: Hf 5d 1.289, Ga 4s 0.019 and Ga 4p 0.297. So the states there are 61% Hf 5d, 2% Ga 4s, 35% Ga 4p and 2% in other orbitals. All the states, of both spins, per eV and atom: 0.607 at the Fermi level. Below it they average 0.477 over 0.3 eV and 0.541 over 1.5 eV, and above it 0.455 and 0.350. Within 1.5 eV of the Fermi level, and averaged over about 0.1 eV, that density is highest (0.78) at −1.30 eV, and stays above half of that from −2.53 to +0.18 eV, which reaches beyond those 1.5 eV. It is lowest (0.24) at +0.40 eV."]}, "run_times": {"this_property": ["Our DFT code, r²SCAN single point with density of states, 4 runs (14 atoms, 1,078-point k-mesh for the density of states, spin-polarised): from 60 s (192 k-points) to 2.0 min (648 k-points) on 16 vCPUs (AMD EPYC), summing to 6.0 min."]}}